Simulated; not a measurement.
{"series": "Thermal ALD from Ni(CH2CHCH2)Cp and Si3H8", "what_changes": "the film or its face", "about": "These values are gathered from the members' own records, and the series may have further members that aren't given here. A pair of members is compared in the methods that have both. The methods disagree on it if two put it in opposite orders, each by more than any stated margin, and it's otherwise too close to tell if one is within that margin. Signs are counted likewise. A percentage is null where the mean size is within the margin. Agreement between methods doesn't show that they're right.", "quantities": [{"quantity": "the lowest temperature at which the film grows, limited or not, in K", "methods_and_checks": ["Our own mean-field simulations of thermal ALD on one face of the film, every 25 °C from 50 to 650 °C, with rate constants from plane-wave DFT: rev-vdW-DF2's structures and vibrations, and each functional's single points. Doses are 10 Pa of the precursor for 2 s and 100 Pa of each co-reactant for 10 s. optB88-vdW is close kin to rev-vdW-DF2, and RPBE has no dispersion, which can give a molecule a false barrier to landing. The model has only the film's own surface and buries free carbon only where a quantity says so, so it can miss the decomposition that ends a real window. It assumes that by-products never return, so that an uphill cycle can run, that a dose of Si or B limits itself, and that just one layer of a compound film can react in a cycle, and mixes freely. It also assumes that H and a co-reactant's own species don't crowd the precursor's, though in DFT's layers they do. Many windows rest on that, so a note gives rev-vdW-DF2's value with shared crowding where it differs. Each cycle has its own list of steps, whose choice can change a carbon-bearing precursor's growth hundreds of times, and decide whether there is any. A full layer can jam, since a step's products need their whole size in it, which can give a false lack of growth. Growth can be very sensitive to those sizes: making one residue 7% smaller cut one cycle's a hundredfold, and giving fragments that differ only in H their own sizes, in place of one, moved some onsets by over 200 K, in several functionals alike. Growth counts as the film's where it's near its composition, the precursor doesn't go on depositing with its residues, and no one foreign solid stays favoured, with over one atom a nm² of its foreign elements on the face, through all the doses (in unlimited growth, the precursor's) of the last cycle, or of most of the last ones where they swing. One usually is after some dose, so a real film may be impure. Growth doesn't count as self-limited where a longer dose of the precursor, or of a co-reactant with Al or Zn, was found to raise the deposit steeply, to several layers. All four functionals put every checked deposition from a halide, a carbonyl or RuO4 too far uphill, by about half of its enthalpy's mean size, so a lack of growth, or etching, may be false even where they agree. This model missed our pass mark against published processes (70% of each outcome right, and temperatures within 50 K, better than guessing their median and 75% in order). So did an earlier version, whose cases guided its changes. It ran at its own doses, on flat faces, and is fitted to no case, but wasn't built blind to any. Growth counted, self-limited or not, at any temperature that the paper tried, unless one foreign solid stayed favoured. The figures are rev-vdW-DF2's. Its new cases are too few for a pass. Of 6 processes that grew the metal, it grew it in 3, but all of those are just old cases with one more dose. In 6 that grew an oxide or a nitride, it grew no metal, but nothing else either. For 7 precursors, its temperatures of decomposition were a mean 219 K from the published ones (42% of the absolute temperature; +162 K with its sign), or 120 K (23%; +40 K) if their carbon can become graphite, against 85 K for guessing their median. Many of the published ones are only upper bounds, and one is disputed. On the old cases, which are no test of the changes, it grew the metal in 19 of the 24 that did (RPBE in 4, and rev-vdW-DF2 in 2 if every adsorbate crowds every other), and wrongly in 3 of the 11 that didn't. It was off by 78 K (16%; +58 K) in 18 lowest reported temperatures of growth, against 47 K for guessing, and by 267 K (50%; +255 K) in 8 of decomposition, or 126 K (24%; +37 K) with graphite, against 86 K. Temperatures outside 50 to 650 °C count as those ends, and without graphite 9 of the 15 precursors didn't decompose below 650 °C. Most of the processes that grew the metal burn the ligands of Ru, Rh or Ir, and none confirms the model's growth from a chloride, or of a silicide or an aluminide. The model also missed our pass mark on published processes for Co, Cu, Ni, Pt, W and four nitrides, with no silicide or aluminide among them. They were listed beforehand, but the model was then changed after runs on closely related cycles, and a few weren't calculated. In rev-vdW-DF2 it grew the metal in 13 of 15 that did (7 if every adsorbate crowds every other, and 4 in RPBE), though two of those were only a Cu precursor's own decomposition. The count stayed at 13 until more of nitrogen's steps were added, which made it 14, but that came after these results had been seen, so the gain is no test. It grew the metal in just 2 of 12 more that had been set aside as poorer tests. It grew a conducting nitride in 2 of 10 that did, and only from 450 °C. Of 28 that gave an oxide, another nitride or nothing, it wrongly grew the conductor in 11 (4 with that crowding), and nothing in 14. With O₂ or O₃ as the only co-reactant, all 12 processes of Co, Cu, Ni and W really gave oxides, but it gave the metal in 7. It was off by a mean 122 K (23% of the absolute temperature; +89 K with its sign) in 11 lowest reported temperatures of growth, most of all on the nitrides, against 79 K for guessing their median. In 11 temperatures of decomposition, many only bounds and none on Cu or Ni, it was off by 264 K (51%; +264 K), or 135 K (26%; +84 K) with graphite, against 66 K. Those figures count as 650 °C the 2 that didn't grow below that, and the 7 that didn't decompose (1 with graphite)."], "members": [{"member": "NiSi(010)", "note": "None up to 923 K in rev-vdW-DF2, r²SCAN+rVV10 and optB88-vdW. Perhaps lower in RPBE. With shared crowding, 323 K. The cycles already deposit from 323 K in rev-vdW-DF2 (solid SiC), 373 K in r²SCAN+rVV10 (solid SiC) and 348 K in optB88-vdW (solid SiC), and only the favouring of that solid keeps this from counting. How much of it would form wasn't calculated. At 50 °C in RPBE the deposit's ratio of Si to Ni is over an eighth off 1, so some or all of it is another silicide or the metal, though it counts as NiSi. Any metal from the precursor by itself grows at this compound face's rates, though it would soon cover the face, so such growth may be false. As the precursor lands, a ligand already lets go of much of its hold on the metal, so its binding includes that, and its first barriers aren't those of the whole molecule. Whether a search finds such a form is partly chance, and can make similar precursors' binding differ by over 2 eV. The precursor's carbon has no sink in the model's main runs, so any that stays shuts the face, and limits the growth by assumption. A lack of deposition by the precursor alone, or a window's upper end, is therefore no sign that it's stable. In the other limit, if its carbon can also become graphite with no barrier, which may be too easy, the precursor alone first goes on depositing at 175 °C in rev-vdW-DF2. Only bare C atoms and chains become graphite, so any other fragments can jam the face, and delay that by over 100 K. Growth counts as self-limited at 450 to 475 °C in RPBE, though it's unlimited at a lower temperature. Only thresholds tell the two apart, so it may still rise in step with the dose. At 50 and 100 °C in rev-vdW-DF2; 75 °C in optB88-vdW the cycles don't settle, but swing, and their mean is given. Such swings need the model's uniform layer, and may not be real. Near or below the simulated amounts of Ni* and CH2CHCH2*, DFT's layers rebuild the face or react, so their saturation is unsure, and a real face may go on reacting.", "RPBE": 323.0}, {"member": "NiSi(111)", "note": "None up to 923 K in rev-vdW-DF2, r²SCAN+rVV10, optB88-vdW and RPBE. The precursor's carbon has no sink in the model's main runs, so any that stays shuts the face, and limits the growth by assumption. A lack of deposition by the precursor alone, or a window's upper end, is therefore no sign that it's stable. In the other limit, if its carbon can also become graphite with no barrier, which may be too easy, the precursor alone still stops up to 650 °C in rev-vdW-DF2. Other residues, or fragments that don't reach bare C, can still shut the face, so that is no sign of stability either."}, {"member": "NiSi₂(111)", "note": "None up to 923 K in RPBE. With shared crowding, 923 K. At 275 °C rev-vdW-DF2 favours solid C after Ni(CH2CHCH2)Cp, by 1.13 eV an atom. The model keeps such atoms on top, for another dose to remove, so a real film may be less pure, or that solid. Any metal from the precursor by itself grows at this compound face's rates, though it would soon cover the face, so such growth may be false. The precursor's carbon has no sink in the model's main runs, so any that stays shuts the face, and limits the growth by assumption. A lack of deposition by the precursor alone, or a window's upper end, is therefore no sign that it's stable. In the other limit, if its carbon can also become graphite with no barrier, which may be too easy, the precursor alone first goes on depositing at 550 °C in rev-vdW-DF2. Only bare C atoms and chains become graphite, so any other fragments can jam the face, and delay that by over 100 K. In rev-vdW-DF2 at 50 to 125 °C a dose converts or removes nearly all of the main solid in the one layer within reach, so with a deeper reach it might go on.", "rev-vdW-DF2": 398.0, "r²SCAN+rVV10": 448.0, "optB88-vdW": 423.0}, {"member": "δ-Ni₂Si(100)", "note": "None up to 923 K in rev-vdW-DF2, r²SCAN+rVV10, optB88-vdW and RPBE. Any metal from the precursor by itself grows at this compound face's rates, though it would soon cover the face, so such growth may be false. As the precursor lands, a ligand already lets go of much of its hold on the metal, so its binding includes that, and its first barriers aren't those of the whole molecule. Whether a search finds such a form is partly chance, and can make similar precursors' binding differ by over 2 eV. The precursor's carbon has no sink in the model's main runs, so any that stays shuts the face, and limits the growth by assumption. A lack of deposition by the precursor alone, or a window's upper end, is therefore no sign that it's stable. In the other limit, if its carbon can also become graphite with no barrier, which may be too easy, the precursor alone first goes on depositing at 475 °C in rev-vdW-DF2. Only bare C atoms and chains become graphite, so any other fragments can jam the face, and delay that by over 100 K. Near or below the simulated amounts of Si*, DFT's layers rebuild the face or react, so their saturation is unsure, and a real face may go on reacting."}]}, {"quantity": "the lowest temperature at which the precursor by itself goes on depositing its metal, or a carbide, nitride, oxide or phosphide of it, in K", "methods_and_checks": ["Our own mean-field simulations of thermal ALD on one face of the film, every 25 °C from 50 to 650 °C, with rate constants from plane-wave DFT: rev-vdW-DF2's structures and vibrations, and each functional's single points. Doses are 10 Pa of the precursor for 2 s and 100 Pa of each co-reactant for 10 s. optB88-vdW is close kin to rev-vdW-DF2, and RPBE has no dispersion, which can give a molecule a false barrier to landing. The model has only the film's own surface and buries free carbon only where a quantity says so, so it can miss the decomposition that ends a real window. It assumes that by-products never return, so that an uphill cycle can run, that a dose of Si or B limits itself, and that just one layer of a compound film can react in a cycle, and mixes freely. It also assumes that H and a co-reactant's own species don't crowd the precursor's, though in DFT's layers they do. Many windows rest on that, so a note gives rev-vdW-DF2's value with shared crowding where it differs. Each cycle has its own list of steps, whose choice can change a carbon-bearing precursor's growth hundreds of times, and decide whether there is any. A full layer can jam, since a step's products need their whole size in it, which can give a false lack of growth. Growth can be very sensitive to those sizes: making one residue 7% smaller cut one cycle's a hundredfold, and giving fragments that differ only in H their own sizes, in place of one, moved some onsets by over 200 K, in several functionals alike. Growth counts as the film's where it's near its composition, the precursor doesn't go on depositing with its residues, and no one foreign solid stays favoured, with over one atom a nm² of its foreign elements on the face, through all the doses (in unlimited growth, the precursor's) of the last cycle, or of most of the last ones where they swing. One usually is after some dose, so a real film may be impure. Growth doesn't count as self-limited where a longer dose of the precursor, or of a co-reactant with Al or Zn, was found to raise the deposit steeply, to several layers. All four functionals put every checked deposition from a halide, a carbonyl or RuO4 too far uphill, by about half of its enthalpy's mean size, so a lack of growth, or etching, may be false even where they agree. This model missed our pass mark against published processes (70% of each outcome right, and temperatures within 50 K, better than guessing their median and 75% in order). So did an earlier version, whose cases guided its changes. It ran at its own doses, on flat faces, and is fitted to no case, but wasn't built blind to any. Growth counted, self-limited or not, at any temperature that the paper tried, unless one foreign solid stayed favoured. The figures are rev-vdW-DF2's. Its new cases are too few for a pass. Of 6 processes that grew the metal, it grew it in 3, but all of those are just old cases with one more dose. In 6 that grew an oxide or a nitride, it grew no metal, but nothing else either. For 7 precursors, its temperatures of decomposition were a mean 219 K from the published ones (42% of the absolute temperature; +162 K with its sign), or 120 K (23%; +40 K) if their carbon can become graphite, against 85 K for guessing their median. Many of the published ones are only upper bounds, and one is disputed. On the old cases, which are no test of the changes, it grew the metal in 19 of the 24 that did (RPBE in 4, and rev-vdW-DF2 in 2 if every adsorbate crowds every other), and wrongly in 3 of the 11 that didn't. It was off by 78 K (16%; +58 K) in 18 lowest reported temperatures of growth, against 47 K for guessing, and by 267 K (50%; +255 K) in 8 of decomposition, or 126 K (24%; +37 K) with graphite, against 86 K. Temperatures outside 50 to 650 °C count as those ends, and without graphite 9 of the 15 precursors didn't decompose below 650 °C. Most of the processes that grew the metal burn the ligands of Ru, Rh or Ir, and none confirms the model's growth from a chloride, or of a silicide or an aluminide. The model also missed our pass mark on published processes for Co, Cu, Ni, Pt, W and four nitrides, with no silicide or aluminide among them. They were listed beforehand, but the model was then changed after runs on closely related cycles, and a few weren't calculated. In rev-vdW-DF2 it grew the metal in 13 of 15 that did (7 if every adsorbate crowds every other, and 4 in RPBE), though two of those were only a Cu precursor's own decomposition. The count stayed at 13 until more of nitrogen's steps were added, which made it 14, but that came after these results had been seen, so the gain is no test. It grew the metal in just 2 of 12 more that had been set aside as poorer tests. It grew a conducting nitride in 2 of 10 that did, and only from 450 °C. Of 28 that gave an oxide, another nitride or nothing, it wrongly grew the conductor in 11 (4 with that crowding), and nothing in 14. With O₂ or O₃ as the only co-reactant, all 12 processes of Co, Cu, Ni and W really gave oxides, but it gave the metal in 7. It was off by a mean 122 K (23% of the absolute temperature; +89 K with its sign) in 11 lowest reported temperatures of growth, most of all on the nitrides, against 79 K for guessing their median. In 11 temperatures of decomposition, many only bounds and none on Cu or Ni, it was off by 264 K (51%; +264 K), or 135 K (26%; +84 K) with graphite, against 66 K. Those figures count as 650 °C the 2 that didn't grow below that, and the 7 that didn't decompose (1 with graphite)."], "members": [{"member": "NiSi(010)", "note": "With shared crowding, 598 K. Any metal from the precursor by itself grows at this compound face's rates, though it would soon cover the face, so such growth may be false. As the precursor lands, a ligand already lets go of much of its hold on the metal, so its binding includes that, and its first barriers aren't those of the whole molecule. Whether a search finds such a form is partly chance, and can make similar precursors' binding differ by over 2 eV. The precursor's carbon has no sink in the model's main runs, so any that stays shuts the face, and limits the growth by assumption. A lack of deposition by the precursor alone, or a window's upper end, is therefore no sign that it's stable. In the other limit, if its carbon can also become graphite with no barrier, which may be too easy, the precursor alone first goes on depositing at 175 °C in rev-vdW-DF2. Only bare C atoms and chains become graphite, so any other fragments can jam the face, and delay that by over 100 K. Near or below the simulated amounts of Ni* and CH2CHCH2*, DFT's layers rebuild the face or react, so their saturation is unsure, and a real face may go on reacting.", "rev-vdW-DF2": 798.0, "r²SCAN+rVV10": 873.0, "optB88-vdW": 773.0, "RPBE": 548.0}, {"member": "NiSi(111)", "note": "No temperature can be given in rev-vdW-DF2, r²SCAN+rVV10, optB88-vdW and RPBE. The precursor's carbon has no sink in the model's main runs, so any that stays shuts the face, and limits the growth by assumption. A lack of deposition by the precursor alone, or a window's upper end, is therefore no sign that it's stable. In the other limit, if its carbon can also become graphite with no barrier, which may be too easy, the precursor alone still stops up to 650 °C in rev-vdW-DF2. Other residues, or fragments that don't reach bare C, can still shut the face, so that is no sign of stability either."}, {"member": "NiSi₂(111)", "note": "No temperature can be given in RPBE. With shared crowding, 823 K. Any metal from the precursor by itself grows at this compound face's rates, though it would soon cover the face, so such growth may be false. The precursor's carbon has no sink in the model's main runs, so any that stays shuts the face, and limits the growth by assumption. A lack of deposition by the precursor alone, or a window's upper end, is therefore no sign that it's stable. In the other limit, if its carbon can also become graphite with no barrier, which may be too easy, the precursor alone first goes on depositing at 550 °C in rev-vdW-DF2. Only bare C atoms and chains become graphite, so any other fragments can jam the face, and delay that by over 100 K.", "rev-vdW-DF2": 873.0, "r²SCAN+rVV10": 898.0, "optB88-vdW": 873.0}, {"member": "δ-Ni₂Si(100)", "note": "No temperature can be given in rev-vdW-DF2, optB88-vdW and RPBE. With shared crowding, 673 K. Any metal from the precursor by itself grows at this compound face's rates, though it would soon cover the face, so such growth may be false. As the precursor lands, a ligand already lets go of much of its hold on the metal, so its binding includes that, and its first barriers aren't those of the whole molecule. Whether a search finds such a form is partly chance, and can make similar precursors' binding differ by over 2 eV. The precursor's carbon has no sink in the model's main runs, so any that stays shuts the face, and limits the growth by assumption. A lack of deposition by the precursor alone, or a window's upper end, is therefore no sign that it's stable. In the other limit, if its carbon can also become graphite with no barrier, which may be too easy, the precursor alone first goes on depositing at 475 °C in rev-vdW-DF2. Only bare C atoms and chains become graphite, so any other fragments can jam the face, and delay that by over 100 K.", "r²SCAN+rVV10": 873.0}], "agreement": {"margin": 25.0, "all methods but RPBE": {"on_each_member's_sign": {"agree": 2, "disagree": 0}, "on_each_pair's_order": {"agree": 0, "disagree": 0, "too_close_to_tell": 1}}, "all methods": {"on_each_member's_sign": {"agree": 2, "disagree": 0}, "on_each_pair's_order": {"agree": 0, "disagree": 0, "too_close_to_tell": 1}}, "rev-vdW-DF2 against r²SCAN+rVV10": {"on_each_member's_sign": {"agree": 2, "disagree": 0}, "on_each_pair's_order": {"agree": 0, "disagree": 0, "too_close_to_tell": 1}, "mean_difference": -50.0, "mean_absolute_difference_as_percent_of_the_mean_size": 5.6, "mean_absolute_difference_in_changes_between_members_as_percent_of_their_mean_size": null}, "optB88-vdW against r²SCAN+rVV10": {"on_each_member's_sign": {"agree": 2, "disagree": 0}, "on_each_pair's_order": {"agree": 0, "disagree": 0, "too_close_to_tell": 1}, "mean_difference": -62.5, "mean_absolute_difference_as_percent_of_the_mean_size": 7.1, "mean_absolute_difference_in_changes_between_members_as_percent_of_their_mean_size": null}}}, {"quantity": "the lowest temperature at which one dose of the precursor by itself leaves a C atom a nm² in broken ligands, in K", "methods_and_checks": ["Our own mean-field simulations of thermal ALD on one face of the film, every 25 °C from 50 to 650 °C, with rate constants from plane-wave DFT: rev-vdW-DF2's structures and vibrations, and each functional's single points. Doses are 10 Pa of the precursor for 2 s and 100 Pa of each co-reactant for 10 s. optB88-vdW is close kin to rev-vdW-DF2, and RPBE has no dispersion, which can give a molecule a false barrier to landing. The model has only the film's own surface and buries free carbon only where a quantity says so, so it can miss the decomposition that ends a real window. It assumes that by-products never return, so that an uphill cycle can run, that a dose of Si or B limits itself, and that just one layer of a compound film can react in a cycle, and mixes freely. It also assumes that H and a co-reactant's own species don't crowd the precursor's, though in DFT's layers they do. Many windows rest on that, so a note gives rev-vdW-DF2's value with shared crowding where it differs. Each cycle has its own list of steps, whose choice can change a carbon-bearing precursor's growth hundreds of times, and decide whether there is any. A full layer can jam, since a step's products need their whole size in it, which can give a false lack of growth. Growth can be very sensitive to those sizes: making one residue 7% smaller cut one cycle's a hundredfold, and giving fragments that differ only in H their own sizes, in place of one, moved some onsets by over 200 K, in several functionals alike. Growth counts as the film's where it's near its composition, the precursor doesn't go on depositing with its residues, and no one foreign solid stays favoured, with over one atom a nm² of its foreign elements on the face, through all the doses (in unlimited growth, the precursor's) of the last cycle, or of most of the last ones where they swing. One usually is after some dose, so a real film may be impure. Growth doesn't count as self-limited where a longer dose of the precursor, or of a co-reactant with Al or Zn, was found to raise the deposit steeply, to several layers. All four functionals put every checked deposition from a halide, a carbonyl or RuO4 too far uphill, by about half of its enthalpy's mean size, so a lack of growth, or etching, may be false even where they agree. This model missed our pass mark against published processes (70% of each outcome right, and temperatures within 50 K, better than guessing their median and 75% in order). So did an earlier version, whose cases guided its changes. It ran at its own doses, on flat faces, and is fitted to no case, but wasn't built blind to any. Growth counted, self-limited or not, at any temperature that the paper tried, unless one foreign solid stayed favoured. The figures are rev-vdW-DF2's. Its new cases are too few for a pass. Of 6 processes that grew the metal, it grew it in 3, but all of those are just old cases with one more dose. In 6 that grew an oxide or a nitride, it grew no metal, but nothing else either. For 7 precursors, its temperatures of decomposition were a mean 219 K from the published ones (42% of the absolute temperature; +162 K with its sign), or 120 K (23%; +40 K) if their carbon can become graphite, against 85 K for guessing their median. Many of the published ones are only upper bounds, and one is disputed. On the old cases, which are no test of the changes, it grew the metal in 19 of the 24 that did (RPBE in 4, and rev-vdW-DF2 in 2 if every adsorbate crowds every other), and wrongly in 3 of the 11 that didn't. It was off by 78 K (16%; +58 K) in 18 lowest reported temperatures of growth, against 47 K for guessing, and by 267 K (50%; +255 K) in 8 of decomposition, or 126 K (24%; +37 K) with graphite, against 86 K. Temperatures outside 50 to 650 °C count as those ends, and without graphite 9 of the 15 precursors didn't decompose below 650 °C. Most of the processes that grew the metal burn the ligands of Ru, Rh or Ir, and none confirms the model's growth from a chloride, or of a silicide or an aluminide. The model also missed our pass mark on published processes for Co, Cu, Ni, Pt, W and four nitrides, with no silicide or aluminide among them. They were listed beforehand, but the model was then changed after runs on closely related cycles, and a few weren't calculated. In rev-vdW-DF2 it grew the metal in 13 of 15 that did (7 if every adsorbate crowds every other, and 4 in RPBE), though two of those were only a Cu precursor's own decomposition. The count stayed at 13 until more of nitrogen's steps were added, which made it 14, but that came after these results had been seen, so the gain is no test. It grew the metal in just 2 of 12 more that had been set aside as poorer tests. It grew a conducting nitride in 2 of 10 that did, and only from 450 °C. Of 28 that gave an oxide, another nitride or nothing, it wrongly grew the conductor in 11 (4 with that crowding), and nothing in 14. With O₂ or O₃ as the only co-reactant, all 12 processes of Co, Cu, Ni and W really gave oxides, but it gave the metal in 7. It was off by a mean 122 K (23% of the absolute temperature; +89 K with its sign) in 11 lowest reported temperatures of growth, most of all on the nitrides, against 79 K for guessing their median. In 11 temperatures of decomposition, many only bounds and none on Cu or Ni, it was off by 264 K (51%; +264 K), or 135 K (26%; +84 K) with graphite, against 66 K. Those figures count as 650 °C the 2 that didn't grow below that, and the 7 that didn't decompose (1 with graphite)."], "members": [{"member": "NiSi(010)", "note": "Perhaps lower in rev-vdW-DF2, r²SCAN+rVV10, optB88-vdW and RPBE. With shared crowding, 348 K. Any metal from the precursor by itself grows at this compound face's rates, though it would soon cover the face, so such growth may be false. As the precursor lands, a ligand already lets go of much of its hold on the metal, so its binding includes that, and its first barriers aren't those of the whole molecule. Whether a search finds such a form is partly chance, and can make similar precursors' binding differ by over 2 eV. The precursor's carbon has no sink in the model's main runs, so any that stays shuts the face, and limits the growth by assumption. A lack of deposition by the precursor alone, or a window's upper end, is therefore no sign that it's stable. In the other limit, if its carbon can also become graphite with no barrier, which may be too easy, the precursor alone first goes on depositing at 175 °C in rev-vdW-DF2. Only bare C atoms and chains become graphite, so any other fragments can jam the face, and delay that by over 100 K. Near or below the simulated amounts of Ni* and CH2CHCH2*, DFT's layers rebuild the face or react, so their saturation is unsure, and a real face may go on reacting.", "rev-vdW-DF2": 323.0, "r²SCAN+rVV10": 323.0, "optB88-vdW": 323.0, "RPBE": 323.0}, {"member": "NiSi(111)", "note": "Perhaps lower in rev-vdW-DF2, r²SCAN+rVV10 and optB88-vdW. With shared crowding, 473 K. The precursor's carbon has no sink in the model's main runs, so any that stays shuts the face, and limits the growth by assumption. A lack of deposition by the precursor alone, or a window's upper end, is therefore no sign that it's stable. In the other limit, if its carbon can also become graphite with no barrier, which may be too easy, the precursor alone still stops up to 650 °C in rev-vdW-DF2. Other residues, or fragments that don't reach bare C, can still shut the face, so that is no sign of stability either.", "rev-vdW-DF2": 323.0, "r²SCAN+rVV10": 323.0, "optB88-vdW": 323.0, "RPBE": 448.0}, {"member": "NiSi₂(111)", "note": "Perhaps lower in rev-vdW-DF2, r²SCAN+rVV10, optB88-vdW and RPBE. With shared crowding, 448 K. Any metal from the precursor by itself grows at this compound face's rates, though it would soon cover the face, so such growth may be false. The precursor's carbon has no sink in the model's main runs, so any that stays shuts the face, and limits the growth by assumption. A lack of deposition by the precursor alone, or a window's upper end, is therefore no sign that it's stable. In the other limit, if its carbon can also become graphite with no barrier, which may be too easy, the precursor alone first goes on depositing at 550 °C in rev-vdW-DF2. Only bare C atoms and chains become graphite, so any other fragments can jam the face, and delay that by over 100 K.", "rev-vdW-DF2": 323.0, "r²SCAN+rVV10": 323.0, "optB88-vdW": 323.0, "RPBE": 323.0}, {"member": "δ-Ni₂Si(100)", "note": "Perhaps lower in rev-vdW-DF2, r²SCAN+rVV10, optB88-vdW and RPBE. Any metal from the precursor by itself grows at this compound face's rates, though it would soon cover the face, so such growth may be false. As the precursor lands, a ligand already lets go of much of its hold on the metal, so its binding includes that, and its first barriers aren't those of the whole molecule. Whether a search finds such a form is partly chance, and can make similar precursors' binding differ by over 2 eV. The precursor's carbon has no sink in the model's main runs, so any that stays shuts the face, and limits the growth by assumption. A lack of deposition by the precursor alone, or a window's upper end, is therefore no sign that it's stable. In the other limit, if its carbon can also become graphite with no barrier, which may be too easy, the precursor alone first goes on depositing at 475 °C in rev-vdW-DF2. Only bare C atoms and chains become graphite, so any other fragments can jam the face, and delay that by over 100 K.", "rev-vdW-DF2": 323.0, "r²SCAN+rVV10": 323.0, "optB88-vdW": 323.0, "RPBE": 323.0}], "agreement": {"margin": 25.0, "all methods but RPBE": {"on_each_member's_sign": {"agree": 4, "disagree": 0}, "on_each_pair's_order": {"agree": 0, "disagree": 0, "too_close_to_tell": 6}}, "all methods": {"on_each_member's_sign": {"agree": 4, "disagree": 0}, "on_each_pair's_order": {"agree": 0, "disagree": 0, "too_close_to_tell": 6}}, "r²SCAN+rVV10 against rev-vdW-DF2": {"on_each_member's_sign": {"agree": 4, "disagree": 0}, "on_each_pair's_order": {"agree": 0, "disagree": 0, "too_close_to_tell": 6}, "mean_difference": 0.0, "mean_absolute_difference_as_percent_of_the_mean_size": 0.0, "mean_absolute_difference_in_changes_between_members_as_percent_of_their_mean_size": null}, "optB88-vdW against rev-vdW-DF2": {"on_each_member's_sign": {"agree": 4, "disagree": 0}, "on_each_pair's_order": {"agree": 0, "disagree": 0, "too_close_to_tell": 6}, "mean_difference": 0.0, "mean_absolute_difference_as_percent_of_the_mean_size": 0.0, "mean_absolute_difference_in_changes_between_members_as_percent_of_their_mean_size": null}, "RPBE against rev-vdW-DF2": {"on_each_member's_sign": {"agree": 4, "disagree": 0}, "on_each_pair's_order": {"agree": 0, "disagree": 0, "too_close_to_tell": 6}, "mean_difference": 31.2, "mean_absolute_difference_as_percent_of_the_mean_size": 9.7, "mean_absolute_difference_in_changes_between_members_as_percent_of_their_mean_size": null}}}, {"quantity": "the lowest temperature at which the precursor by itself goes on depositing if its carbon can also become graphite with no barrier, in K", "methods_and_checks": ["Our own mean-field simulations of thermal ALD on one face of the film, every 25 °C from 50 to 650 °C, with rate constants from plane-wave DFT: rev-vdW-DF2's structures and vibrations, and each functional's single points. Doses are 10 Pa of the precursor for 2 s and 100 Pa of each co-reactant for 10 s. optB88-vdW is close kin to rev-vdW-DF2, and RPBE has no dispersion, which can give a molecule a false barrier to landing. The model has only the film's own surface and buries free carbon only where a quantity says so, so it can miss the decomposition that ends a real window. It assumes that by-products never return, so that an uphill cycle can run, that a dose of Si or B limits itself, and that just one layer of a compound film can react in a cycle, and mixes freely. It also assumes that H and a co-reactant's own species don't crowd the precursor's, though in DFT's layers they do. Many windows rest on that, so a note gives rev-vdW-DF2's value with shared crowding where it differs. Each cycle has its own list of steps, whose choice can change a carbon-bearing precursor's growth hundreds of times, and decide whether there is any. A full layer can jam, since a step's products need their whole size in it, which can give a false lack of growth. Growth can be very sensitive to those sizes: making one residue 7% smaller cut one cycle's a hundredfold, and giving fragments that differ only in H their own sizes, in place of one, moved some onsets by over 200 K, in several functionals alike. Growth counts as the film's where it's near its composition, the precursor doesn't go on depositing with its residues, and no one foreign solid stays favoured, with over one atom a nm² of its foreign elements on the face, through all the doses (in unlimited growth, the precursor's) of the last cycle, or of most of the last ones where they swing. One usually is after some dose, so a real film may be impure. Growth doesn't count as self-limited where a longer dose of the precursor, or of a co-reactant with Al or Zn, was found to raise the deposit steeply, to several layers. All four functionals put every checked deposition from a halide, a carbonyl or RuO4 too far uphill, by about half of its enthalpy's mean size, so a lack of growth, or etching, may be false even where they agree. This model missed our pass mark against published processes (70% of each outcome right, and temperatures within 50 K, better than guessing their median and 75% in order). So did an earlier version, whose cases guided its changes. It ran at its own doses, on flat faces, and is fitted to no case, but wasn't built blind to any. Growth counted, self-limited or not, at any temperature that the paper tried, unless one foreign solid stayed favoured. The figures are rev-vdW-DF2's. Its new cases are too few for a pass. Of 6 processes that grew the metal, it grew it in 3, but all of those are just old cases with one more dose. In 6 that grew an oxide or a nitride, it grew no metal, but nothing else either. For 7 precursors, its temperatures of decomposition were a mean 219 K from the published ones (42% of the absolute temperature; +162 K with its sign), or 120 K (23%; +40 K) if their carbon can become graphite, against 85 K for guessing their median. Many of the published ones are only upper bounds, and one is disputed. On the old cases, which are no test of the changes, it grew the metal in 19 of the 24 that did (RPBE in 4, and rev-vdW-DF2 in 2 if every adsorbate crowds every other), and wrongly in 3 of the 11 that didn't. It was off by 78 K (16%; +58 K) in 18 lowest reported temperatures of growth, against 47 K for guessing, and by 267 K (50%; +255 K) in 8 of decomposition, or 126 K (24%; +37 K) with graphite, against 86 K. Temperatures outside 50 to 650 °C count as those ends, and without graphite 9 of the 15 precursors didn't decompose below 650 °C. Most of the processes that grew the metal burn the ligands of Ru, Rh or Ir, and none confirms the model's growth from a chloride, or of a silicide or an aluminide. The model also missed our pass mark on published processes for Co, Cu, Ni, Pt, W and four nitrides, with no silicide or aluminide among them. They were listed beforehand, but the model was then changed after runs on closely related cycles, and a few weren't calculated. In rev-vdW-DF2 it grew the metal in 13 of 15 that did (7 if every adsorbate crowds every other, and 4 in RPBE), though two of those were only a Cu precursor's own decomposition. The count stayed at 13 until more of nitrogen's steps were added, which made it 14, but that came after these results had been seen, so the gain is no test. It grew the metal in just 2 of 12 more that had been set aside as poorer tests. It grew a conducting nitride in 2 of 10 that did, and only from 450 °C. Of 28 that gave an oxide, another nitride or nothing, it wrongly grew the conductor in 11 (4 with that crowding), and nothing in 14. With O₂ or O₃ as the only co-reactant, all 12 processes of Co, Cu, Ni and W really gave oxides, but it gave the metal in 7. It was off by a mean 122 K (23% of the absolute temperature; +89 K with its sign) in 11 lowest reported temperatures of growth, most of all on the nitrides, against 79 K for guessing their median. In 11 temperatures of decomposition, many only bounds and none on Cu or Ni, it was off by 264 K (51%; +264 K), or 135 K (26%; +84 K) with graphite, against 66 K. Those figures count as 650 °C the 2 that didn't grow below that, and the 7 that didn't decompose (1 with graphite)."], "members": [{"member": "NiSi(010)", "note": "With shared crowding, 523 K. Any metal from the precursor by itself grows at this compound face's rates, though it would soon cover the face, so such growth may be false. As the precursor lands, a ligand already lets go of much of its hold on the metal, so its binding includes that, and its first barriers aren't those of the whole molecule. Whether a search finds such a form is partly chance, and can make similar precursors' binding differ by over 2 eV. The precursor's carbon has no sink in the model's main runs, so any that stays shuts the face, and limits the growth by assumption. A lack of deposition by the precursor alone, or a window's upper end, is therefore no sign that it's stable. In the other limit, if its carbon can also become graphite with no barrier, which may be too easy, the precursor alone first goes on depositing at 175 °C in rev-vdW-DF2. Only bare C atoms and chains become graphite, so any other fragments can jam the face, and delay that by over 100 K. Near or below the simulated amounts of Ni* and CH2CHCH2*, DFT's layers rebuild the face or react, so their saturation is unsure, and a real face may go on reacting.", "rev-vdW-DF2": 448.0, "r²SCAN+rVV10": 473.0, "optB88-vdW": 473.0, "RPBE": 498.0}, {"member": "NiSi(111)", "note": "No temperature can be given in rev-vdW-DF2, r²SCAN+rVV10 and optB88-vdW. With shared crowding, 923 K. The precursor's carbon has no sink in the model's main runs, so any that stays shuts the face, and limits the growth by assumption. A lack of deposition by the precursor alone, or a window's upper end, is therefore no sign that it's stable. In the other limit, if its carbon can also become graphite with no barrier, which may be too easy, the precursor alone still stops up to 650 °C in rev-vdW-DF2. Other residues, or fragments that don't reach bare C, can still shut the face, so that is no sign of stability either.", "RPBE": 923.0}, {"member": "NiSi₂(111)", "note": "No temperature can be given in RPBE. Any metal from the precursor by itself grows at this compound face's rates, though it would soon cover the face, so such growth may be false. The precursor's carbon has no sink in the model's main runs, so any that stays shuts the face, and limits the growth by assumption. A lack of deposition by the precursor alone, or a window's upper end, is therefore no sign that it's stable. In the other limit, if its carbon can also become graphite with no barrier, which may be too easy, the precursor alone first goes on depositing at 550 °C in rev-vdW-DF2. Only bare C atoms and chains become graphite, so any other fragments can jam the face, and delay that by over 100 K.", "rev-vdW-DF2": 823.0, "r²SCAN+rVV10": 873.0, "optB88-vdW": 848.0}, {"member": "δ-Ni₂Si(100)", "note": "With shared crowding, 673 K. Any metal from the precursor by itself grows at this compound face's rates, though it would soon cover the face, so such growth may be false. As the precursor lands, a ligand already lets go of much of its hold on the metal, so its binding includes that, and its first barriers aren't those of the whole molecule. Whether a search finds such a form is partly chance, and can make similar precursors' binding differ by over 2 eV. The precursor's carbon has no sink in the model's main runs, so any that stays shuts the face, and limits the growth by assumption. A lack of deposition by the precursor alone, or a window's upper end, is therefore no sign that it's stable. In the other limit, if its carbon can also become graphite with no barrier, which may be too easy, the precursor alone first goes on depositing at 475 °C in rev-vdW-DF2. Only bare C atoms and chains become graphite, so any other fragments can jam the face, and delay that by over 100 K.", "rev-vdW-DF2": 748.0, "r²SCAN+rVV10": 773.0, "optB88-vdW": 748.0, "RPBE": 748.0}], "agreement": {"margin": 25.0, "all methods but RPBE": {"on_each_member's_sign": {"agree": 3, "disagree": 0}, "on_each_pair's_order": {"agree": 3, "disagree": 0}}, "all methods": {"on_each_member's_sign": {"agree": 3, "disagree": 0}, "on_each_pair's_order": {"agree": 3, "disagree": 0}}, "r²SCAN+rVV10 against rev-vdW-DF2": {"on_each_member's_sign": {"agree": 3, "disagree": 0}, "on_each_pair's_order": {"agree": 3, "disagree": 0}, "mean_difference": 33.3, "mean_absolute_difference_as_percent_of_the_mean_size": 5.0, "mean_absolute_difference_in_changes_between_members_as_percent_of_their_mean_size": 6.7}, "optB88-vdW against rev-vdW-DF2": {"on_each_member's_sign": {"agree": 3, "disagree": 0}, "on_each_pair's_order": {"agree": 3, "disagree": 0}, "mean_difference": 16.7, "mean_absolute_difference_as_percent_of_the_mean_size": 2.5, "mean_absolute_difference_in_changes_between_members_as_percent_of_their_mean_size": 6.7}, "RPBE against rev-vdW-DF2": {"on_each_member's_sign": {"agree": 2, "disagree": 0}, "on_each_pair's_order": {"agree": 1, "disagree": 0}, "mean_difference": 25.0, "mean_absolute_difference_as_percent_of_the_mean_size": 4.2, "mean_absolute_difference_in_changes_between_members_as_percent_of_their_mean_size": 16.7}}}, {"quantity": "the width of the film's window of self-limited growth up to 400 °C, in K (25 for each temperature in it)", "methods_and_checks": ["Our own mean-field simulations of thermal ALD on one face of the film, every 25 °C from 50 to 650 °C, with rate constants from plane-wave DFT: rev-vdW-DF2's structures and vibrations, and each functional's single points. Doses are 10 Pa of the precursor for 2 s and 100 Pa of each co-reactant for 10 s. optB88-vdW is close kin to rev-vdW-DF2, and RPBE has no dispersion, which can give a molecule a false barrier to landing. The model has only the film's own surface and buries free carbon only where a quantity says so, so it can miss the decomposition that ends a real window. It assumes that by-products never return, so that an uphill cycle can run, that a dose of Si or B limits itself, and that just one layer of a compound film can react in a cycle, and mixes freely. It also assumes that H and a co-reactant's own species don't crowd the precursor's, though in DFT's layers they do. Many windows rest on that, so a note gives rev-vdW-DF2's value with shared crowding where it differs. Each cycle has its own list of steps, whose choice can change a carbon-bearing precursor's growth hundreds of times, and decide whether there is any. A full layer can jam, since a step's products need their whole size in it, which can give a false lack of growth. Growth can be very sensitive to those sizes: making one residue 7% smaller cut one cycle's a hundredfold, and giving fragments that differ only in H their own sizes, in place of one, moved some onsets by over 200 K, in several functionals alike. Growth counts as the film's where it's near its composition, the precursor doesn't go on depositing with its residues, and no one foreign solid stays favoured, with over one atom a nm² of its foreign elements on the face, through all the doses (in unlimited growth, the precursor's) of the last cycle, or of most of the last ones where they swing. One usually is after some dose, so a real film may be impure. Growth doesn't count as self-limited where a longer dose of the precursor, or of a co-reactant with Al or Zn, was found to raise the deposit steeply, to several layers. All four functionals put every checked deposition from a halide, a carbonyl or RuO4 too far uphill, by about half of its enthalpy's mean size, so a lack of growth, or etching, may be false even where they agree. This model missed our pass mark against published processes (70% of each outcome right, and temperatures within 50 K, better than guessing their median and 75% in order). So did an earlier version, whose cases guided its changes. It ran at its own doses, on flat faces, and is fitted to no case, but wasn't built blind to any. Growth counted, self-limited or not, at any temperature that the paper tried, unless one foreign solid stayed favoured. The figures are rev-vdW-DF2's. Its new cases are too few for a pass. Of 6 processes that grew the metal, it grew it in 3, but all of those are just old cases with one more dose. In 6 that grew an oxide or a nitride, it grew no metal, but nothing else either. For 7 precursors, its temperatures of decomposition were a mean 219 K from the published ones (42% of the absolute temperature; +162 K with its sign), or 120 K (23%; +40 K) if their carbon can become graphite, against 85 K for guessing their median. Many of the published ones are only upper bounds, and one is disputed. On the old cases, which are no test of the changes, it grew the metal in 19 of the 24 that did (RPBE in 4, and rev-vdW-DF2 in 2 if every adsorbate crowds every other), and wrongly in 3 of the 11 that didn't. It was off by 78 K (16%; +58 K) in 18 lowest reported temperatures of growth, against 47 K for guessing, and by 267 K (50%; +255 K) in 8 of decomposition, or 126 K (24%; +37 K) with graphite, against 86 K. Temperatures outside 50 to 650 °C count as those ends, and without graphite 9 of the 15 precursors didn't decompose below 650 °C. Most of the processes that grew the metal burn the ligands of Ru, Rh or Ir, and none confirms the model's growth from a chloride, or of a silicide or an aluminide. The model also missed our pass mark on published processes for Co, Cu, Ni, Pt, W and four nitrides, with no silicide or aluminide among them. They were listed beforehand, but the model was then changed after runs on closely related cycles, and a few weren't calculated. In rev-vdW-DF2 it grew the metal in 13 of 15 that did (7 if every adsorbate crowds every other, and 4 in RPBE), though two of those were only a Cu precursor's own decomposition. The count stayed at 13 until more of nitrogen's steps were added, which made it 14, but that came after these results had been seen, so the gain is no test. It grew the metal in just 2 of 12 more that had been set aside as poorer tests. It grew a conducting nitride in 2 of 10 that did, and only from 450 °C. Of 28 that gave an oxide, another nitride or nothing, it wrongly grew the conductor in 11 (4 with that crowding), and nothing in 14. With O₂ or O₃ as the only co-reactant, all 12 processes of Co, Cu, Ni and W really gave oxides, but it gave the metal in 7. It was off by a mean 122 K (23% of the absolute temperature; +89 K with its sign) in 11 lowest reported temperatures of growth, most of all on the nitrides, against 79 K for guessing their median. In 11 temperatures of decomposition, many only bounds and none on Cu or Ni, it was off by 264 K (51%; +264 K), or 135 K (26%; +84 K) with graphite, against 66 K. Those figures count as 650 °C the 2 that didn't grow below that, and the 7 that didn't decompose (1 with graphite)."], "members": [{"member": "NiSi(010)", "note": "With shared crowding, 50 K. At 50 °C in RPBE the deposit's ratio of Si to Ni is over an eighth off 1, so some or all of it is another silicide or the metal, though it counts as NiSi. Any metal from the precursor by itself grows at this compound face's rates, though it would soon cover the face, so such growth may be false. As the precursor lands, a ligand already lets go of much of its hold on the metal, so its binding includes that, and its first barriers aren't those of the whole molecule. Whether a search finds such a form is partly chance, and can make similar precursors' binding differ by over 2 eV. The precursor's carbon has no sink in the model's main runs, so any that stays shuts the face, and limits the growth by assumption. A lack of deposition by the precursor alone, or a window's upper end, is therefore no sign that it's stable. In the other limit, if its carbon can also become graphite with no barrier, which may be too easy, the precursor alone first goes on depositing at 175 °C in rev-vdW-DF2. Only bare C atoms and chains become graphite, so any other fragments can jam the face, and delay that by over 100 K. Growth counts as self-limited at 450 to 475 °C in RPBE, though it's unlimited at a lower temperature. Only thresholds tell the two apart, so it may still rise in step with the dose. At 50 and 100 °C in rev-vdW-DF2; 75 °C in optB88-vdW the cycles don't settle, but swing, and their mean is given. Such swings need the model's uniform layer, and may not be real. Near or below the simulated amounts of Ni* and CH2CHCH2*, DFT's layers rebuild the face or react, so their saturation is unsure, and a real face may go on reacting.", "rev-vdW-DF2": 0.0, "r²SCAN+rVV10": 0.0, "optB88-vdW": 0.0, "RPBE": 50.0}, {"member": "NiSi(111)", "note": "The precursor's carbon has no sink in the model's main runs, so any that stays shuts the face, and limits the growth by assumption. A lack of deposition by the precursor alone, or a window's upper end, is therefore no sign that it's stable. In the other limit, if its carbon can also become graphite with no barrier, which may be too easy, the precursor alone still stops up to 650 °C in rev-vdW-DF2. Other residues, or fragments that don't reach bare C, can still shut the face, so that is no sign of stability either.", "rev-vdW-DF2": 0.0, "r²SCAN+rVV10": 0.0, "optB88-vdW": 0.0, "RPBE": 0.0}, {"member": "NiSi₂(111)", "note": "With shared crowding, 0 K. At 275 °C rev-vdW-DF2 favours solid C after Ni(CH2CHCH2)Cp, by 1.13 eV an atom. The model keeps such atoms on top, for another dose to remove, so a real film may be less pure, or that solid. Any metal from the precursor by itself grows at this compound face's rates, though it would soon cover the face, so such growth may be false. The precursor's carbon has no sink in the model's main runs, so any that stays shuts the face, and limits the growth by assumption. A lack of deposition by the precursor alone, or a window's upper end, is therefore no sign that it's stable. In the other limit, if its carbon can also become graphite with no barrier, which may be too easy, the precursor alone first goes on depositing at 550 °C in rev-vdW-DF2. Only bare C atoms and chains become graphite, so any other fragments can jam the face, and delay that by over 100 K. In rev-vdW-DF2 at 50 to 125 °C a dose converts or removes nearly all of the main solid in the one layer within reach, so with a deeper reach it might go on.", "rev-vdW-DF2": 300.0, "r²SCAN+rVV10": 250.0, "optB88-vdW": 250.0, "RPBE": 0.0}, {"member": "δ-Ni₂Si(100)", "note": "Any metal from the precursor by itself grows at this compound face's rates, though it would soon cover the face, so such growth may be false. As the precursor lands, a ligand already lets go of much of its hold on the metal, so its binding includes that, and its first barriers aren't those of the whole molecule. Whether a search finds such a form is partly chance, and can make similar precursors' binding differ by over 2 eV. The precursor's carbon has no sink in the model's main runs, so any that stays shuts the face, and limits the growth by assumption. A lack of deposition by the precursor alone, or a window's upper end, is therefore no sign that it's stable. In the other limit, if its carbon can also become graphite with no barrier, which may be too easy, the precursor alone first goes on depositing at 475 °C in rev-vdW-DF2. Only bare C atoms and chains become graphite, so any other fragments can jam the face, and delay that by over 100 K. Near or below the simulated amounts of Si*, DFT's layers rebuild the face or react, so their saturation is unsure, and a real face may go on reacting.", "rev-vdW-DF2": 0.0, "r²SCAN+rVV10": 0.0, "optB88-vdW": 0.0, "RPBE": 0.0}], "agreement": {"margin": 25.0, "all methods but RPBE": {"on_each_member's_sign": {"agree": 1, "disagree": 0, "too_close_to_tell": 3}, "on_each_pair's_order": {"agree": 3, "disagree": 0, "too_close_to_tell": 3}}, "all methods": {"on_each_member's_sign": {"agree": 0, "disagree": 0, "too_close_to_tell": 4}, "on_each_pair's_order": {"agree": 0, "disagree": 1, "too_close_to_tell": 5}}, "r²SCAN+rVV10 against rev-vdW-DF2": {"on_each_member's_sign": {"agree": 1, "disagree": 0, "too_close_to_tell": 3}, "on_each_pair's_order": {"agree": 3, "disagree": 0, "too_close_to_tell": 3}, "mean_difference": -12.5, "mean_absolute_difference_as_percent_of_the_mean_size": 16.7, "mean_absolute_difference_in_changes_between_members_as_percent_of_their_mean_size": 16.7}, "optB88-vdW against rev-vdW-DF2": {"on_each_member's_sign": {"agree": 1, "disagree": 0, "too_close_to_tell": 3}, "on_each_pair's_order": {"agree": 3, "disagree": 0, "too_close_to_tell": 3}, "mean_difference": -12.5, "mean_absolute_difference_as_percent_of_the_mean_size": 16.7, "mean_absolute_difference_in_changes_between_members_as_percent_of_their_mean_size": 16.7}, "RPBE against rev-vdW-DF2": {"on_each_member's_sign": {"agree": 0, "disagree": 0, "too_close_to_tell": 4}, "on_each_pair's_order": {"agree": 0, "disagree": 1, "too_close_to_tell": 5}, "mean_difference": -62.5, "mean_absolute_difference_as_percent_of_the_mean_size": 116.7, "mean_absolute_difference_in_changes_between_members_as_percent_of_their_mean_size": 116.7}}}]}